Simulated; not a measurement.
{"material": "amorphous Si₇₅Mg₁₆Sc₉ oxynitride with 21% N", "family": "silicate, aluminate and oxynitride glasses", "design": {"Al": 0, "Mg": 16, "Sr": 0, "La": 0, "Y": 0, "Sc": 9, "Ta": 0, "Ti": 0, "nitrogen": 21}, "nominal_atomic_percent": {"Si": 28.58, "Mg": 6.1, "Sc": 3.43, "O": 48.9, "N": 13.0}, "method": "One small cell of this glass, which a learned potential quenched from the melt. r²SCAN in the DFT code relaxed the atoms without spin, in a cell whose volume the potential had set, and HSE06 was run on the result. A gap lies between a cell's highest filled and lowest empty levels at Γ, so tail and defect states count. The formation energy is from the elements' crystals and O₂ and N₂ molecules, with no correction. The quench is many orders of magnitude faster than any real melt's, and the glass has no hydrogen or pores, so a deposited film may be denser or lighter. This composition may crystallise, unmix or lose nitrogen when it is really melted.", "check_against_measurements": "None of these values has been checked against measurements.", "atoms_in_the_cell": {"Mg": 5, "N": 11, "O": 41, "Sc": 3, "Si": 24}, "shows_crystalline_order": false, "formation_energy_ev_per_atom": -2.486, "r2scan_gap_ev": 3.06, "hse06_gap_ev": 4.29, "relaxation": {"converged": true, "steps": 7, "energy_change_ev": -0.156, "largest_force_left_ev_per_angstrom": 0.063}, "structure_from_the_learned_potential": {"cubic_cell_side_angstrom": 10.292, "positions_angstrom": {"Mg": [[6.684, 6.118, 4.337], [0.078, 4.638, 0.794], [5.363, 1.289, 6.399], [3.525, 3.365, 1.602], [6.515, 5.203, 0.984]], "N": [[7.097, 0.033, 6.202], [8.631, 5.773, 4.621], [1.106, 7.789, 8.207], [0.363, 5.118, 7.348], [2.451, 6.919, 3.283], [7.797, 1.566, 1.277], [4.444, 2.905, 5.669], [0.864, 7.001, 5.557], [1.478, 9.355, 5.37], [0.811, 4.65, 4.348], [4.963, 4.462, 7.941]], "O": [[2.489, 5.314, 8.992], [1.602, 1.3, 6.755], [8.635, 8.353, 5.421], [3.931, 0.175, 5.542], [10.272, 2.588, 1.652], [3.355, 10.223, 9.755], [6.35, 8.593, 4.143], [2.827, 5.02, 6.232], [8.4, 4.356, 1.171], [7.618, 1.098, 8.72], [2.416, 1.685, 1.136], [7.16, 9.122, 1.657], [2.069, 9.304, 2.86], [8.602, 3.234, 3.488], [9.977, 2.66, 8.223], [3.145, 2.722, 9.189], [9.817, 9.962, 1.419], [7.868, 8.725, 8.562], [2.256, 7.982, 0.666], [4.572, 2.214, 2.849], [3.263, 4.184, 3.557], [4.534, 8.49, 2.128], [1.111, 0.825, 9.276], [8.289, 0.083, 3.602], [1.765, 4.746, 1.677], [6.699, 3.35, 9.722], [5.292, 5.551, 5.389], [5.489, 8.45, 9.678], [10.178, 7.875, 3.44], [4.499, 4.534, 0.336], [9.601, 0.111, 7.472], [5.054, 10.196, 7.818], [3.269, 7.897, 6.657], [9.342, 3.376, 5.83], [5.608, 0.872, 10.249], [7.929, 4.412, 7.725], [0.157, 6.238, 9.964], [6.392, 6.621, 2.394], [6.086, 7.45, 7.21], [2.293, 1.642, 4.207], [6.754, 6.09, 9.368]], "Sc": [[0.554, 8.335, 10.154], [1.056, 0.963, 2.327], [4.944, 8.737, 6.265]], "Si": [[3.776, 2.674, 4.142], [0.4, 1.238, 7.86], [6.562, 4.564, 8.571], [4.904, 9.967, 9.391], [9.532, 7.162, 4.788], [6.089, 8.214, 2.493], [1.412, 8.176, 4.041], [7.989, 10.164, 7.685], [1.086, 6.096, 8.609], [8.692, 2.919, 1.896], [9.386, 4.277, 4.47], [4.426, 4.519, 6.229], [2.021, 5.211, 3.187], [9.44, 3.923, 7.339], [6.955, 1.74, 10.061], [7.65, 9.514, 4.84], [6.576, 7.671, 8.703], [3.752, 4.302, 9.193], [1.296, 5.32, 5.89], [2.349, 0.536, 5.486], [2.561, 1.339, 9.86], [8.288, 10.29, 1.943], [2.957, 8.077, 2.091], [1.679, 8.142, 6.652]]}}, "structure_relaxed_by_dft": {"cubic_cell_side_angstrom": 10.292, "positions_angstrom": {"Mg": [[6.686, 6.13, 4.36], [0.081, 4.657, 0.846], [5.374, 1.278, 6.372], [3.521, 3.387, 1.628], [6.508, 5.218, 0.978]], "N": [[7.138, 0.041, 6.184], [8.628, 5.771, 4.59], [1.096, 7.775, 8.21], [0.352, 5.109, 7.344], [2.454, 6.915, 3.293], [7.82, 1.557, 1.254], [4.434, 2.91, 5.669], [0.873, 7.002, 5.554], [1.465, 9.358, 5.37], [0.808, 4.645, 4.351], [4.955, 4.487, 7.943]], "O": [[2.462, 5.3, 9.022], [1.597, 1.308, 6.749], [8.635, 8.33, 5.42], [3.919, 0.155, 5.561], [10.277, 2.553, 1.759], [3.364, 10.245, 9.699], [6.369, 8.595, 4.127], [2.825, 5.048, 6.241], [8.418, 4.325, 1.164], [7.604, 1.121, 8.691], [2.43, 1.66, 1.151], [7.156, 9.115, 1.637], [2.052, 9.303, 2.864], [8.539, 3.249, 3.49], [9.945, 2.661, 8.196], [3.168, 2.745, 9.237], [9.816, 9.939, 1.384], [7.847, 8.745, 8.586], [2.26, 7.97, 0.665], [4.59, 2.237, 2.85], [3.285, 4.199, 3.563], [4.527, 8.493, 2.132], [1.116, 0.892, 9.281], [8.324, 0.053, 3.577], [1.771, 4.736, 1.691], [6.689, 3.36, 9.723], [5.275, 5.544, 5.37], [5.48, 8.447, 9.686], [10.181, 7.868, 3.439], [4.506, 4.562, 0.36], [9.616, 0.09, 7.521], [5.118, 10.178, 7.807], [3.254, 7.886, 6.667], [9.312, 3.363, 5.815], [5.614, 0.872, 10.24], [7.911, 4.418, 7.712], [0.143, 6.225, 9.964], [6.39, 6.621, 2.398], [6.082, 7.448, 7.217], [2.294, 1.632, 4.19], [6.769, 6.096, 9.38]], "Sc": [[0.572, 8.32, 10.122], [1.08, 0.947, 2.346], [4.91, 8.722, 6.269]], "Si": [[3.791, 2.691, 4.136], [0.401, 1.251, 7.854], [6.554, 4.579, 8.568], [4.921, 9.966, 9.373], [9.539, 7.148, 4.776], [6.085, 8.211, 2.486], [1.415, 8.162, 4.05], [7.986, 10.165, 7.68], [1.069, 6.089, 8.609], [8.694, 2.901, 1.91], [9.376, 4.271, 4.457], [4.417, 4.524, 6.22], [2.033, 5.2, 3.203], [9.417, 3.923, 7.313], [6.96, 1.747, 10.05], [7.675, 9.505, 4.835], [6.562, 7.678, 8.698], [3.762, 4.331, 9.215], [1.289, 5.321, 5.885], [2.349, 0.541, 5.476], [2.575, 1.356, 9.862], [8.297, 10.271, 1.921], [2.942, 8.087, 2.104], [1.667, 8.142, 6.646]]}}, "run_times": ["a learned potential's quench at 7 K/ps in LAMMPS, 4 melts to a run, 4 runs (399 to 401 atoms): 4,532 to 4,937 s each on 4 vCPUs (AMD EPYC).", "a learned potential's quench of 6 small cells in LAMMPS (81 atoms): 359 s on 4 vCPUs (AMD EPYC).", "r²SCAN relaxation, 6 runs (79 to 84 atoms): 18 to 73 s each on 16 vCPUs (AMD EPYC).", "r²SCAN single point, 6 runs (79 to 84 atoms): 8 to 15 s each on 16 vCPUs (AMD EPYC, Intel Xeon).", "HSE06 single point, 6 runs (79 to 84 atoms): 16 to 28 s each on 16 vCPUs (AMD EPYC, Intel Xeon)."]}